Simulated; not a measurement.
{"property": "energy of slip along a plane", "host": "GaAs", "host_structure": "zinc-blende", "slip": "slip by 1/6[1 1 -2] on (1 1 1), in the glide set", "condition": "−2% of biaxial strain", "series": ["The slip by 1/6[1 1 -2] on (1 1 1), in the glide set in zinc-blende GaAs, by biaxial strain"], "definition": "It's the generalised stacking-fault energy: the excess over the perfect crystal, for each unit of area, as the crystal above a plane slips on that below. Its highest value is the unstable fault energy, and isn't a dislocation's Peierls barrier. On the straight path the atoms and the cell relax only along the normal. No atom relaxes along the vector, and the plane keeps its smallest cell, so a lower route may exist. The strain lies in the fault's plane, and the crystal is free along the normal.", "method": "r²SCAN in our DFT code, with plane waves and PAW, in a leaning periodic cell of 14 atoms with no vacuum, and one slip plane in its 23 Å. The learned potential PET-MAD mapped 99 shifts, up to 0.8 Å to either side of the straight path, in the unstrained neutral crystal. It found no route over 4% lower, and r²SCAN's top fell by under 2% when it was shaken and freed sideways. The plane waves faded out smoothly about a cutoff of 390 eV, with Gaussian smearing of 0.05 eV, and energies are taken to zero width. It was relaxed on 7×7×1 (generalised) k-points, and its energy is on 12×12×1 (generalised). Our DFT code's search for lower electronic states ran on each final structure, and included magnetic ones. HSE06, PBEsol and LDA repeated the highest points and the end as single points on r²SCAN's structures, at 300, 300 and 300 eV. The structures were scaled by 0.999 for PBEsol and 0.989 for LDA, which brings the pure host to that functional's own volume. HSE06 took the coarser mesh, and its energies add r²SCAN's change from that to the finer one. As one of a random few per cent, r²SCAN's single points were repeated in VASP 6.6.1, at 520 eV and from our DFT code's moments, on the coarser mesh and with our DFT code's change to the finer one added. There is no spin–orbit coupling, and no vibration or temperature. Neighbours are listed out to 2.99 Å, or to 1.22 times the nearest one's distance if that is more.", "known_errors": "The energy of slip hasn't been checked against measurements. Cells half as long again moved six curves' tops by 0.3% on average. A search on a wider grid, with about four times the points, found no lower unbroken path for any of 20 curves drawn at random. The effect of strain or of carriers hasn't been checked against measurements.", "geometry_r2SCAN": {"vector_in_the_printed_cells_ang": [1.964, 1.134, 0.0], "its_length_ang": 2.268, "gap_between_the_atomic_planes_ang": 0.851}, "straight_path": {"highest_energy_mJ_per_m2": {"r2SCAN": 1436, "HSE06": 1443, "PBEsol": 1375, "LDA": 1443, "r2SCAN in VASP": 1442}, "agreement": "The methods agree on the sign. They span 68, or 5% of their mean size.", "its_share_of_the_vector": 0.5, "steepest_slope_r2SCAN_GPa": 20.83, "curve_r2SCAN": {"share_of_the_vector": [0.1, 0.2, 0.3, 0.4, 0.5, 0.6, 0.7, 0.8, 0.9, 1.0], "energy_mJ_per_m2": [232, 686, 1095, 1350, 1436, 1360, 1114, 714, 268, 39.0], "restoring_stress_GPa": [17.74, 20.35, 14.97, 7.44, 0.23, -7.02, -14.58, -19.96, -17.43, 0.0], "expansion_along_the_normal_ang": [0.04, 0.12, 0.19, 0.25, 0.27, 0.25, 0.2, 0.12, 0.06, 0.03], "gap_on_the_mesh_eV": [0.95, 0.38, 0.07, 0.0, 0.0, 0.0, 0.12, 0.42, 0.94, 1.33], "shortest_distance_across_the_plane_ang": ["As–Ga 2.34", "As–Ga 2.31", "As–Ga 2.29", "As–Ga 2.29", "As–Ga 2.29", "As–Ga 2.29", "As–Ga 2.29", "As–Ga 2.31", "As–Ga 2.35", "As–Ga 2.42"]}, "at_the_highest_point_r2SCAN": {"on_the_coarser_mesh_mJ_per_m2": 1461, "nearest_inequivalent_atoms": [{"element": "As", "height_ang": -3.86, "neighbours_ang": "3 Ga at 2.422, 1 Ga at 2.447", "bader_charge_e": -0.76}, {"element": "Ga", "height_ang": -3.01, "neighbours_ang": "4 As at 2.421", "bader_charge_e": 0.8}, {"element": "As", "height_ang": -0.59, "neighbours_ang": "2 Ga at 2.290, 1 Ga at 2.419", "bader_charge_e": -0.81}, {"element": "Ga", "height_ang": 0.59, "neighbours_ang": "2 As at 2.290, 1 As at 2.421", "bader_charge_e": 0.76}, {"element": "As", "height_ang": 3.01, "neighbours_ang": "4 Ga at 2.423", "bader_charge_e": -0.77}, {"element": "Ga", "height_ang": 3.87, "neighbours_ang": "3 As at 2.424, 1 As at 2.444", "bader_charge_e": 0.78}], "cell_ang": [[3.928, 0.0, 0.0], [1.964, 3.402, 0.0], [-0.982, 1.701, 23.376]], "atoms_ang": ["Ga 1.964 1.134 0.377", "As 1.964 1.134 2.823", "Ga 3.928 2.268 3.679", "As 3.928 2.268 6.126", "Ga 1.964 3.402 6.976", "As 1.964 3.402 9.395", "Ga 2.946 1.701 10.572", "As 2.946 1.701 12.993", "Ga 0.982 2.835 13.849", "As 0.982 2.835 16.292", "Ga 2.946 3.968 17.151", "As 2.946 3.968 19.595", "Ga 2.946 1.701 20.452", "As 2.946 1.701 22.897"]}}, "energy_at_the_straight_path's_end_mJ_per_m2": {"r2SCAN": 39.0, "PBEsol": 35.0, "LDA": 36.2, "r2SCAN in VASP": 39.5}, "perfect_crystal_r2SCAN": {"space_group": "F-43m (216)", "unstrained_cell_to_which_the_indices_refer": {"a_ang": 5.668, "b_ang": 5.668, "c_ang": 5.668, "alpha": 90.0, "beta": 90.0, "gamma": 90.0}, "bulk_modulus_at_fixed_shape_and_sites_GPa": 72, "unstrained_gap_eV": 0.96, "stress_xx_yy_zz_GPa_tension_positive": [-3.7, -3.7, 0.0], "atoms": [{"element": "Ga", "neighbours_ang": "3 As at 2.422, 1 As at 2.450", "bader_charge_e": 0.78}, {"element": "As", "neighbours_ang": "3 Ga at 2.422, 1 Ga at 2.450", "bader_charge_e": -0.78}]}, "run_times": ["r²SCAN relaxation of the perfect crystal, in our DFT code (2 atoms): 9 s on 8 vCPUs (AMD EPYC).", "a search of paths of slip on the learned potential PET-MAD (8 atoms): 17 s on 16 vCPUs (Intel Xeon).", "r²SCAN single points of the perfect crystal, in our DFT code (14 atoms): 37 s on 8 vCPUs (AMD EPYC).", "r²SCAN relaxations and single points along a slip, in our DFT code, 2 runs (14 atoms): 58 to 364 s each on 16 vCPUs (AMD EPYC).", "HSE06 single points on r²SCAN's structures, in our DFT code (14 atoms): 17 s on one H200.", "PBEsol search for the perfect crystal's volume, in our DFT code (2 atoms): 3 s on 8 vCPUs (AMD EPYC).", "PBEsol single points on r²SCAN's structures, in our DFT code (14 atoms): 52 s on 16 vCPUs (AMD EPYC).", "LDA search for the perfect crystal's volume, in our DFT code (2 atoms): 4 s on 8 vCPUs (AMD EPYC).", "LDA single points on r²SCAN's structures, in our DFT code (14 atoms): 51 s on 16 vCPUs (AMD EPYC)."]}